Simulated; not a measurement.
{"material": "A monolayer of CuScP₂Se₆, of CuInP₂S₆'s type, with 180° walls", "series": ["180° walls in monolayers of CuInP₂S₆'s type, with X, Sc and Se: the element X changes", "180° walls in monolayers of CuInP₂S₆'s type, with Cu, X and Se: the element X changes"], "method": "Plane-wave PAW DFT in VASP, with static nuclei and no spin or spin–orbit coupling, for a free-standing layer. The layer's type of structure is assumed, and it may never have been made in that form. Stripes of the two polarities, with two uncharged walls along the first lattice vector, are relaxed in r²SCAN+rVV10 and PBEsol, each on its own uniform layer's lattice, at 600 eV and 5×2 k-points in the wider cell. The starts aren't shaken, so a wall may be at a minimum or at the top of its barrier to motion, and no reconstruction was searched for. The FFT grids are set by hand, so that compared runs share them, and VASP warns wherever one is under its accurate size.", "definitions": "The cell is hexagonal, with 10 atoms. The polar shift is the height of the mobile ion (Cu or Ag) over the middle of the chalcogens' two planes. A wall's energy is half the stripes' over the uniform layer's in the same cell, per length, and is negative if stripes are preferred. The stripes' stray fields and the layer's bending add to it, so it goes on changing with their width. It's a lone wall's only where the stripes reach nearly the whole uniform shift. Its width is twice the uniform shift over the steepest gradient between rows, and so can't be much under their spacing.", "known_errors": ["These walls weren't checked against measurements. Their energy follows the depth of the polar well, which differs widely between the methods."], "walls that start between two rows of mobile ions, in a period of 2 cells": {"energy_of_a_wall_meV_per_A": {"r²SCAN+rVV10": -9.86, "PBEsol": -9.48}, "share_of_the_uniform_shift_that_the_stripes_reach": {"r²SCAN+rVV10": 1.09, "PBEsol": 1.1}, "r²SCAN+rVV10": {"distance_between_walls_A": 5.5, "polar_shift_of_each_row_A": [-1.238, 1.238], "polar_shift_with_no_walls_A": 1.141}}, "walls that start between two rows of mobile ions, in a period of 4 cells": {"energy_of_a_wall_meV_per_A": {"r²SCAN+rVV10": -10.5, "PBEsol": -10.09}, "width_A": {"r²SCAN+rVV10": 5.3, "PBEsol": 5.3}, "share_of_the_uniform_shift_that_the_stripes_reach": {"r²SCAN+rVV10": 1.06, "PBEsol": 1.07}, "r²SCAN+rVV10": {"distance_between_walls_A": 11.1, "polar_shift_of_each_row_A": [-1.187, 1.21, 1.187, -1.209], "polar_shift_with_no_walls_A": 1.141}}, "methods_agree_on_its_energy's_sign": "yes", "r²SCAN+rVV10_structure_of_the_wider_stripes_with_walls_between_two_rows_of_mobile_ions": {"cell_A": [[5.5445, -3.2011, 0.0], [22.1781, 12.8046, 0.0], [0.0, 0.0, 18.0]], "fractional_positions": {"Cu": "0.3342 0.0826 0.4338; 0.3355 0.3340 0.5733; 0.3356 0.5826 0.5662; 0.3284 0.8340 0.4267", "Sc": "0.6613 0.1663 0.5065; 0.6703 0.4168 0.4971; 0.6734 0.6663 0.4935; 0.6627 0.9168 0.5029", "P": "0.9983 0.9991 0.5613; 0.9958 0.0006 0.4375; 0.0089 0.2493 0.5670; 0.0050 0.2509 0.4432; 0.0016 0.5006 0.5625; 0.0053 0.4991 0.4387; 0.9913 0.7509 0.5568; 0.9939 0.7493 0.4330", "Se": "0.9944 0.0810 0.5956; 0.6816 0.0869 0.4007; 0.6713 0.9984 0.5931; 0.9653 0.9230 0.3973; 0.3286 0.9172 0.5922; 0.3371 0.9935 0.3982; 0.9717 0.3366 0.6032; 0.6792 0.3319 0.4087; 0.6889 0.2440 0.6051; 0.9735 0.1719 0.4070; 0.3357 0.1700 0.6036; 0.3388 0.2460 0.4090; 0.9709 0.5869 0.5993; 0.6814 0.5810 0.4044; 0.6889 0.4935 0.6018; 0.0025 0.4172 0.4078; 0.3428 0.4230 0.6027; 0.3352 0.4984 0.4069; 0.9933 0.8319 0.5913; 0.6819 0.8366 0.3968; 0.6772 0.7460 0.5909; 0.9842 0.6700 0.3964; 0.3389 0.6719 0.5930; 0.3352 0.7440 0.3949"}}, "notes_on_the_results": {"doubts": ["No result for LDA: The layer has no polar well, and so no wall."]}, "run_times": ["r²SCAN+rVV10 relaxation in VASP, 2 runs (10 atoms): 1,248 to 1,345 s each on 16 vCPUs (AMD EPYC, Intel Xeon).", "r²SCAN+rVV10 relaxation in VASP, 7 runs (10 to 40 atoms): 355 to 9,750 s each on 32 vCPUs (AMD EPYC, Intel Xeon).", "PBEsol relaxation in VASP (10 atoms): 970 s on 8 vCPUs (AMD EPYC).", "PBEsol relaxation in VASP (10 atoms): 830 s on 16 vCPUs (AMD EPYC).", "PBEsol relaxation in VASP, 6 runs (20 to 40 atoms): 150 to 4,360 s each on 32 vCPUs (AMD EPYC, Intel Xeon).", "LDA relaxation in VASP, 3 runs (10 atoms): 80 to 1,822 s each on 8 vCPUs (AMD EPYC, Intel Xeon)."]}